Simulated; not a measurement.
{"film": "amorphous In–Al–Zn oxide (In:Al:Zn = 3:1:2)", "defect": "an oxygen vacancy", "series": "Oxygen vacancies in amorphous In–Al–Zn oxide (In:Al:Zn = 3:1:2), from site to site", "method": "Plane-wave PAW DFT in our DFT code, at the one k-point (¼, ¼, ¼) and at the film's own fixed lattice. r²SCAN found the structures, with the middle of a smooth cutoff at 330 eV in the searches and then at 540 eV. HSE06, DD-PBE0 and HISS are single points at those structures, at 510 eV. DD-PBE0 has 1/ε∞ = 0.274 of exact exchange, by the film's calculated ε∞, and HISS is a double range-separated hybrid. An even number of electrons was relaxed without spin, and then tested for a lower magnetic state in r²SCAN, but in the hybrids only at saddles with a narrow gap. \"HSE06, relaxed\" is no single point, but has each structure converged again in HSE06. At each charge DFT relaxed starting structures about the site, and for a full shell that stayed there a learned potential proposed more. The lowest form at the site was taken, which needn't be the lowest in the cell. Where hops were searched, it then settled, step by step, into any lower minimum that it reaches with its electrons kept, either over less than 0.2 eV or, if that minimum is no hop away, by a way no higher than its lowest hop. Values are for the settled form unless they say otherwise. A vacancy lies at that O site of the perfect film which is left over when all O are matched to those by the least movement, so it can move while trapped electrons stay on some of the same metals. An ionised one often settles at another site, and its main level then includes that move. Annealing, which wasn't done, would let an ionised one find lower sites and the glass close up further about it, and so raise its levels. Where no other start held two electrons, some moved metals or an O by 1 to 3 Å to make room for them, and how fast such a form arises is unknown. A hop moves an O or H by over 1.5 Å to another site, or changes what an H is bonded to. It keeps any trapped electrons at every minimum and saddle on its way, and in r²SCAN has a barrier back of at least 0.15 eV. Its barrier is r²SCAN's highest saddle over the start, with no zero-point energy or correction for images. Where it has several, those within 0.1 eV of that one were tested too, and some lower ones, as where its prefactor is large. Its rate adds the waiting time over any of them that lengthens the wait by a quarter or more in some method. An untested one may still be the slowest. A rate is along that one way, and counts no time in any minimum but the start. A hop's end may fall further. A single hop may be undone, so these aren't the activation energies of diffusion. Climbing-image nudged elastic bands (NEBs) ran towards the likeliest neighbouring minima. A saddle was sought at each hump, and any that converged was relaxed down both sides, until saddles, or NEBs with no hump, joined the two ends, or a few rounds had run. The lowest hops found are given, with each sort of end in turn. Rates are from harmonic transition-state theory with quantum modes and no thermal expansion, times Skodje and Truhlar's tunnelling factor for a parabolic barrier. A prefactor is one saddle's rate divided by exp(−barrier/kT), so it includes the zero-point energy, which the barrier leaves out. Every method's rate has r²SCAN's prefactor, in which any other mode within 15 cm⁻¹ of zero counts as 15. The modes are the whole cell's, at the lower cutoff. Structures and charges are r²SCAN's. A metal counts as bonded to O and to H within 2.65 and 2.45 Å for In, 2.35 and 2.2 Å for Al and 2.5 and 2.25 Å for Zn. A bond to O is broken or made if it passes that by 0.15 Å on both sides. Coordinates are in Å from the O, the vacant site, the H or the middle of two H.", "film's_making": "The film is modelled by 6 cubic and periodic cells of 154 atoms, with no surface and no hydrogen of their own. They're fully oxidised (In at +3, Al at +3, Zn at +2), so no cation dopes them, and they have no carriers. A learned potential cooled each from a melt, at 30 K/ps from 1,900 to 700 K, at no pressure. Its cations began mixed at random, and cells so small can't show whether they would separate. r²SCAN relaxed the cells to zero pressure, though a cube keeps a shear stress, mostly of 1 to 2 GPa, and aged them: it put a vacancy (neutral, and +2) or a proton at each O, or a hydride beside each metal atom, relaxed, undid that and relaxed again, and kept forms that were over 0.04 eV lower with no O–O or metal–metal bond. A wider search can still find lower ones. A sputtered or ALD film isn't made so, and its structure may differ.", "known_errors": "A random sample of defects was repeated, across some tens of amorphous oxides of In or Sn with various other cations. At the same structures, 55 r²SCAN barriers differed in VASP by 0.04 eV (root mean square; 5% of their mean). Against the RPA at the same structures, 227 barriers differed by 14% of their mean in r²SCAN, 8% in HSE06, 7% in DD-PBE0 and 18% in HISS (root mean squares). On average r²SCAN's were 7% lower, and HISS's 7% higher. The following tests are of the same methods in amorphous In–Ga–Zn oxides, and not in this film. At 34 sites r²SCAN's search was repeated with twice the effort and another seed. Of their 50 lowest barriers, 37 stayed within 0.05 eV. The rest moved by a median of 24%, and three several-fold, mostly as the defect began in another form. At the full cutoff and with opposite finite differences, 12 hops' r²SCAN prefactors moved by 0.08 of a decade (root mean square; 20%), but the harmonic approximation itself wasn't tested. Converged again in cells eight times as large, in r²SCAN at the lower cutoff, 61 barriers moved by 0.10 eV (root mean square; 12% of their mean), and most where the defect rearranges the film widely. Nine more had saddles whose filled level lay over r²SCAN's conduction edge or within 0.3 eV of it, and at least four of those ionised. Even with their electrons kept at the defect, the nine fell by 25% on average (17% in HSE06 at those structures), and two by over 75%. ", "lab_check": "Nothing that this method gives for defects in this film has been checked against measurements. Against six measured amorphous oxides with Sn or Mg, HSE06's gaps were on average 31% too narrow, and HISS's and DD-PBE0's 12 and 15% off (root mean squares). What follows is of the same method in oxides of In, Ga and Zn alone. We found no measured barrier or rate that is known to be this defect's, so these values are unchecked. Models of films' anneals and transistors' drift that were built on like calculations have missed their tests against measurements.", "cell": {"atoms": "In33 Al11 Zn22 O88", "side_Å": 12.48, "film's_density_g/cm³": 5.88}, "site": "cell 1, site 139 (In3Zn), an O that was chosen at random, apart from its cell's others", "charges": [{"charge": "+2", "start": {"vacant_O_site_in_the_perfect_film,_which_isn't_the_chosen_one": {"its_metals_(and_how_many_O_each_has)": "Zn at 1.87 Å (4 O), Zn at 1.99 Å (4 O), Zn at 2.10 Å (5 O), In at 2.13 Å (6 O)", "Bader_charge_e": -1.26, "electron's_potential_energy_over_the_mean_at_O_eV": 0.13}}, "search": "22 relaxations at neighbouring places, 51 NEBs and 57 saddles", "hops": [{"hop": "the vacancy moves", "saddles_on_the_way": 3, "at_the_highest": "a rearrangement on the way", "film's_change": {"furthest_move": "O by 2.35 Å", "move_over_0.5_Å": "7 O, 3 In, 1 Al and 1 Zn", "bonds_broken": "4 In–O, 1 Al–O and 4 Zn–O", "bonds_made": "5 In–O, 1 Al–O and 6 Zn–O"}, "saddle": {"its_unstable_mode_moves_most": "Al", "moving_O's_metals": "Zn at 1.94 Å (4 O), In at 2.19 Å (6 O), In at 2.26 Å (5 O)", "atoms_within_3.5_Å_of_the_moving_O_xyz": "O 0.00 0.00 0.00; Zn -1.90 0.38 0.07; In -0.66 -1.66 1.26; In 1.97 -0.92 -0.61; Al 1.27 2.14 0.62; O 1.48 -1.93 1.18; O 2.46 1.15 -0.65; O -1.85 0.25 2.13; O 0.43 2.73 -0.93; O -2.50 -1.51 -0.01; O 1.07 -1.65 -2.35; O 2.35 1.31 1.85; O 0.03 2.91 1.63; Al 1.72 2.13 -1.98; In -0.19 -0.49 -3.41", "imaginary_wavenumber_cm⁻¹": 125}, "end": {"metals_about_the_emptied_site": "InAlZn"}, "end_over_the_start_eV": {"r²SCAN": 0.08, "HSE06": 0.03, "DD-PBE0": 0.01, "HISS": -0.05, "HSE06, relaxed": 0.03}, "barrier_eV": {"r²SCAN": 0.59, "HSE06": 0.66, "DD-PBE0": 0.67, "HISS": 0.74, "HSE06, relaxed": 0.66}, "barrier's_range_across_methods": {"eV": 0.15, "percent_of_their_mean": 22}, "zero-point_change_eV": -0.02, "other_saddles_that_slow_it": [{"over_r²SCAN's_highest_eV": {"r²SCAN": -0.06, "HSE06": -0.06, "DD-PBE0": -0.06, "HISS": -0.06}, "imaginary_wavenumber_cm⁻¹": 144, "zero-point_change_eV": -0.01, "prefactor_THz": {"100 °C": 2.5, "250 °C": 2.3, "400 °C": 2.2}}], "rates": {"100 °C": {"prefactor_THz": 7.1, "log10_of_the_rate_per_second": {"r²SCAN": 4.7, "HSE06": 3.7, "DD-PBE0": 3.7, "HISS": 2.7, "HSE06, relaxed": 3.8}, "range_in_decades": 2.0}, "250 °C": {"prefactor_THz": 6.7, "log10_of_the_rate_per_second": {"r²SCAN": 6.8, "HSE06": 6.2, "DD-PBE0": 6.1, "HISS": 5.4, "HSE06, relaxed": 6.2}, "range_in_decades": 1.4}, "400 °C": {"prefactor_THz": 6.5, "log10_of_the_rate_per_second": {"r²SCAN": 8.0, "HSE06": 7.5, "DD-PBE0": 7.5, "HISS": 7.0, "HSE06, relaxed": 7.6}, "range_in_decades": 1.1}}, "notes": ["Its rates count the other saddle given too, while the barrier and the prefactor beside them are those of r²SCAN's highest alone. A height over it is from single points at both saddles, as the search left them, with spin tested only at a narrow gap. Relaxed HSE06 takes HSE06's."]}, {"hop": "the vacancy moves", "saddles_on_the_way": 2, "film's_change": {"furthest_move": "O by 1.97 Å", "move_over_0.5_Å": "4 O and 3 Zn", "bonds_broken": "2 In–O, 1 Al–O and 4 Zn–O", "bonds_made": "3 In–O, 1 Al–O and 5 Zn–O"}, "saddle": {"its_unstable_mode_moves_most": "O", "moving_O's_metals": "Zn at 1.96 Å (4 O), Zn at 1.96 Å (4 O), In at 2.09 Å (5 O)", "atoms_within_3.5_Å_of_the_moving_O_xyz": "O 0.00 0.00 0.00; Zn 0.16 1.50 -1.25; Zn -0.65 1.01 1.55; In 0.09 -2.01 -0.53; O 1.25 1.06 2.05; Al 2.46 0.28 1.01; Zn -2.48 -0.13 -1.32; O -1.45 -1.60 -1.96; O -1.78 1.66 -1.66; O 2.86 -0.94 -0.28; O 0.61 0.53 -2.99; In 2.41 -0.34 -2.19; O 1.10 3.06 -0.74; O 1.00 -3.07 0.95; O -2.33 0.22 2.45; O 1.16 -2.20 -2.41", "imaginary_wavenumber_cm⁻¹": 130}, "end": {"metals_about_the_emptied_site": "In2Zn"}, "end_over_the_start_eV": {"r²SCAN": 0.58, "HSE06": 0.6, "DD-PBE0": 0.59, "HISS": 0.57, "HSE06, relaxed": 0.6}, "barrier_eV": {"r²SCAN": 0.81, "HSE06": 0.91, "DD-PBE0": 0.93, "HISS": 1.03, "HSE06, relaxed": 0.91}, "barrier's_range_across_methods": {"eV": 0.22, "percent_of_their_mean": 24}, "zero-point_change_eV": -0.03, "rates": {"100 °C": {"prefactor_THz": 9.1, "log10_of_the_rate_per_second": {"r²SCAN": 2.0, "HSE06": 0.7, "DD-PBE0": 0.5, "HISS": -1.0, "HSE06, relaxed": 0.7}, "range_in_decades": 3.0}, "250 °C": {"prefactor_THz": 8.5, "log10_of_the_rate_per_second": {"r²SCAN": 5.1, "HSE06": 4.2, "DD-PBE0": 4.0, "HISS": 3.0, "HSE06, relaxed": 4.2}, "range_in_decades": 2.1}, "400 °C": {"prefactor_THz": 8.3, "log10_of_the_rate_per_second": {"r²SCAN": 6.8, "HSE06": 6.1, "DD-PBE0": 6.0, "HISS": 5.2, "HSE06, relaxed": 6.1}, "range_in_decades": 1.7}}}, {"hop": "the vacancy moves", "saddles_on_the_way": 1, "film's_change": {"furthest_move": "O by 2.63 Å", "move_over_0.5_Å": "5 O, 3 Zn and 2 In", "bonds_broken": "4 In–O and 5 Zn–O", "bonds_made": "4 In–O, 1 Al–O and 5 Zn–O"}, "saddle": {"its_unstable_mode_moves_most": "O", "moving_O's_metals": "Zn at 1.84 Å (4 O), Zn at 1.94 Å (4 O), In at 2.12 Å (6 O)", "atoms_within_3.5_Å_of_the_moving_O_xyz": "O 0.00 0.00 0.00; Zn 0.08 0.76 1.67; Zn -1.56 -1.08 -0.43; In 1.30 -0.22 -1.66; O 0.08 -2.15 -1.47; O -1.33 2.22 1.12; O -2.47 0.45 -1.31; O 1.98 0.52 2.21; Zn 0.18 3.02 0.06; O 2.71 -1.34 -0.65; O -0.18 0.11 -3.12; Zn -1.30 1.55 -2.55; O 2.43 1.69 -1.70; In 1.50 -3.06 -0.19", "imaginary_wavenumber_cm⁻¹": 75}, "end": {"metals_about_the_emptied_site": "InZn3"}, "end_over_the_start_eV": {"r²SCAN": 0.87, "HSE06": 0.94, "DD-PBE0": 0.95, "HISS": 1.03, "HSE06, relaxed": 0.95}, "barrier_eV": {"r²SCAN": 1.07, "HSE06": 1.11, "DD-PBE0": 1.12, "HISS": 1.16, "HSE06, relaxed": 1.11}, "barrier's_range_across_methods": {"eV": 0.1, "percent_of_their_mean": 9}, "zero-point_change_eV": -0.02, "rates": {"100 °C": {"prefactor_THz": 34.0, "log10_of_the_rate_per_second": {"r²SCAN": -0.9, "HSE06": -1.5, "DD-PBE0": -1.6, "HISS": -2.1, "HSE06, relaxed": -1.4}, "range_in_decades": 1.3}, "250 °C": {"prefactor_THz": 34.0, "log10_of_the_rate_per_second": {"r²SCAN": 3.3, "HSE06": 2.8, "DD-PBE0": 2.8, "HISS": 2.3, "HSE06, relaxed": 2.9}, "range_in_decades": 0.9}, "400 °C": {"prefactor_THz": 34.0, "log10_of_the_rate_per_second": {"r²SCAN": 5.6, "HSE06": 5.2, "DD-PBE0": 5.2, "HISS": 4.8, "HSE06, relaxed": 5.2}, "range_in_decades": 0.7}}}]}, {"charge": "0", "start": {"vacant_O_site_in_the_perfect_film": {"its_metals_(and_how_many_O_each_has)": "Zn at 2.03 Å (4 O), In at 2.15 Å (6 O), In at 2.17 Å (5 O), In at 2.22 Å (6 O)", "Bader_charge_e": -1.28, "electron's_potential_energy_over_the_mean_at_O_eV": -0.16}, "trapped_electrons": {"of_the_highest_filled_level": "In with 3 O has 26% (and gains 0.92 e), In with 4 O has 6% (and gains 0.23 e)", "closest_of_those_metals": "In–In at 3.01 Å, against 3.14 in the perfect film"}}, "search": "12 relaxations at neighbouring places, 17 NEBs and 17 saddles", "ionising": "It can give electrons to the conduction band. In r²SCAN the lowest such way found has its top 0.52 eV over the start. That is only an upper bound, and has no rate, since the band lies well over its true edge at this k-point. That way is lower than any hop that was found at this charge, so in r²SCAN it would probably ionise first.", "hops": [{"hop": "the O about it rearrange, while its electrons stay on the same metal", "saddles_on_the_way": 1, "at_the_highest": "a rearrangement on the way", "film's_change": {"furthest_move": "O by 1.52 Å", "move_over_0.5_Å": "2 O, 1 Al and 1 In", "bonds_broken": "1 In–O, 1 Al–O and 2 Zn–O", "bonds_made": "2 In–O and 1 Al–O"}, "saddle": {"its_unstable_mode_moves_most": "Al", "moving_O's_metals": "Zn at 1.95 Å (3 O), In at 2.09 Å (4 O), In at 2.29 Å (6 O)", "atoms_within_3.5_Å_of_the_moving_O_xyz": "O 0.00 0.00 0.00; Zn 1.45 1.25 0.37; In -0.40 -2.02 0.37; In -0.26 0.54 -2.21; O 1.01 2.11 -1.28; Al -1.85 1.09 1.94; O -2.81 0.00 1.07; O -2.02 -2.18 -0.93; O -2.39 0.12 -2.40; O -1.48 2.67 1.46; O 2.76 1.07 1.70", "imaginary_wavenumber_cm⁻¹": 188}, "end": {"trapped_electrons": {"of_the_highest_filled_level": "In with 3 O has 28% (and gains 0.91 e), Zn with 4 O has 5% (and gains 0.04 e)", "closest_of_those_metals": "In–Zn at 2.80 Å, against 3.03 in the perfect film"}, "metals_about_the_emptied_site": "In2AlZn"}, "end_over_the_start_eV": {"r²SCAN": 1.21, "HSE06": 1.23, "DD-PBE0": 1.25, "HISS": 1.32, "HSE06, relaxed": 1.23}, "barrier_eV": {"r²SCAN": 1.53, "HSE06": 1.6, "DD-PBE0": 1.61, "HISS": 1.73, "HSE06, relaxed": 1.61}, "barrier's_range_across_methods": {"eV": 0.2, "percent_of_their_mean": 12}, "zero-point_change_eV": -0.04, "rates": {"100 °C": {"prefactor_THz": 36.0, "log10_of_the_rate_per_second": {"r²SCAN": -7.1, "HSE06": -8.0, "DD-PBE0": -8.2, "HISS": -9.8, "HSE06, relaxed": -8.2}, "range_in_decades": 2.6}, "250 °C": {"prefactor_THz": 33.0, "log10_of_the_rate_per_second": {"r²SCAN": -1.3, "HSE06": -1.9, "DD-PBE0": -2.0, "HISS": -3.1, "HSE06, relaxed": -2.0}, "range_in_decades": 1.9}, "400 °C": {"prefactor_THz": 31.0, "log10_of_the_rate_per_second": {"r²SCAN": 2.0, "HSE06": 1.5, "DD-PBE0": 1.4, "HISS": 0.6, "HSE06, relaxed": 1.4}, "range_in_decades": 1.5}}, "notes": ["At the end, in r²SCAN, the highest filled level lies over the conduction edge or within 0.3 eV of it, so in a larger cell the band may take its electrons."]}]}], "note_on_the_runs": "A run of rough relaxations has up to four, with the time of all and the steps of the longest.", "run_times": ["rough r²SCAN relaxations of a search, in our DFT code, 9 runs (153 atoms): 410 to 1,114 s each on 4 vCPUs (AMD EPYC, Intel Xeon).", "rough r²SCAN bands, with their saddles and descents, in our DFT code, 68 runs (153 atoms): 107 to 4,447 s each on 4 vCPUs (AMD EPYC, AMD EPYC 9755, Intel Xeon).", "r²SCAN saddle search and single point, in our DFT code, 5 runs (153 atoms): 172 to 366 s each on 8 vCPUs (AMD EPYC, AMD EPYC 9755, Intel Xeon).", "single points in HSE06, DD-PBE0, HISS, with the search for lower states, in our DFT code, 8 runs (153 atoms): 37 to 62 s each on one H100.", "HSE06 saddle search and single point, in our DFT code, 4 runs (153 atoms): 25 to 40 s each on one H100.", "r²SCAN relaxation and single point, in our DFT code, 4 runs (153 atoms): 168 to 364 s each on 8 vCPUs (AMD EPYC 9755, Intel Xeon).", "HSE06 relaxation and single point, in our DFT code, 4 runs (153 atoms): 21 to 34 s each on one H100.", "the whole cell's rough r²SCAN force constants, by finite differences, in our DFT code, 7 runs (153 atoms): 133 to 185 s each on one H100.", "single points in r²SCAN, HSE06, DD-PBE0, HISS, with the search for lower states, in our DFT code, 2 runs (153 atoms): 39 to 57 s each on one H100."]}